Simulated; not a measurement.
{"series": "Adsorption of oxidants on β-Si₃N₄(0001) with 6.0 Cl and 6.0 NH per nm²", "what_changes": "the oxidant", "about": "These values are gathered from the members' own records, and the series may have further members that aren't given here. A pair of members is compared in the methods that have both. The methods disagree on it if two put it in opposite orders, each by more than any stated margin, and it's otherwise too close to tell if one is within that margin. Signs are counted likewise. A percentage is null where the mean size is within the margin. Agreement between methods doesn't show that they're right.", "quantities": [{"quantity": "adsorption energy, in eV", "methods_and_checks": ["Plane-wave PAW DFT, with one adsorbate in a periodic slab's cell. A learned potential proposed the poses, r²SCAN+rVV10 relaxed the best, and the other functionals took its lowest structure, which they relaxed again on metals and left as it was elsewhere, so another form may be lower in them. Each value is for the lowest structure found in which the adsorbate stays whole, counted from the clean slab and the free adsorbate, and is negative for binding. A member that reacted in every start, or in effect in its lowest structure, is missing. Reactions weren't searched for and no barrier was calculated, so a member with no remark on a lower product may be only metastable too. Members can also differ in their cell, as each one's coverage shows, and unlike surfaces in their slab's thickness and in how fully they're ended."], "members": [{"member": "H2O", "note": "0.7 per nm²; no bond to the surface; the search also met a lower product of a reaction, at -0.53 eV in r²SCAN+rVV10; its class is unchecked against measurements", "r²SCAN+rVV10": -0.18, "rev-vdW-DF2": -0.13, "RPBE-D3": -0.15, "HSE06-D3": -0.15, "ωB97M-V": -0.16}, {"member": "O2", "note": "0.7 per nm²; no bond to the surface; its class is unchecked against measurements", "r²SCAN+rVV10": -0.1, "rev-vdW-DF2": -0.08, "RPBE-D3": -0.08, "HSE06-D3": -0.08, "ωB97M-V": -0.1}, {"member": "O3", "note": "0.7 per nm²; no bond to the surface; the search also met a lower product of a reaction, at -0.55 eV in r²SCAN+rVV10; its class is unchecked against measurements", "r²SCAN+rVV10": -0.22, "rev-vdW-DF2": -0.16, "RPBE-D3": -0.09, "HSE06-D3": -0.11, "ωB97M-V": -0.17}], "agreement": {"margin": 0.05, "all methods": {"on_each_member's_sign": {"agree": 3, "disagree": 0}, "on_each_pair's_order": {"agree": 0, "disagree": 0, "too_close_to_tell": 3}}, "rev-vdW-DF2 against r²SCAN+rVV10": {"on_each_member's_sign": {"agree": 3, "disagree": 0}, "on_each_pair's_order": {"agree": 1, "disagree": 0, "too_close_to_tell": 2}, "mean_difference": 0.0433, "mean_absolute_difference_as_percent_of_the_mean_size": 26.0, "mean_absolute_difference_in_changes_between_members_as_percent_of_their_mean_size": 33.3}, "RPBE-D3 against r²SCAN+rVV10": {"on_each_member's_sign": {"agree": 3, "disagree": 0}, "on_each_pair's_order": {"agree": 1, "disagree": 0, "too_close_to_tell": 2}, "mean_difference": 0.06, "mean_absolute_difference_as_percent_of_the_mean_size": 36.0, "mean_absolute_difference_in_changes_between_members_as_percent_of_their_mean_size": 91.7}, "HSE06-D3 against r²SCAN+rVV10": {"on_each_member's_sign": {"agree": 3, "disagree": 0}, "on_each_pair's_order": {"agree": 1, "disagree": 0, "too_close_to_tell": 2}, "mean_difference": 0.0533, "mean_absolute_difference_as_percent_of_the_mean_size": 32.0, "mean_absolute_difference_in_changes_between_members_as_percent_of_their_mean_size": 75.0}, "ωB97M-V against r²SCAN+rVV10": {"on_each_member's_sign": {"agree": 3, "disagree": 0}, "on_each_pair's_order": {"agree": 2, "disagree": 0, "too_close_to_tell": 1}, "mean_difference": 0.0233, "mean_absolute_difference_as_percent_of_the_mean_size": 14.0, "mean_absolute_difference_in_changes_between_members_as_percent_of_their_mean_size": 41.7}}}]}